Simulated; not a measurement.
{"what": "One H atom of 25 eV hits bare monoclinic HfO₂(-111), along the normal, as an ion from a plasma would", "aimed_at": "a point 0.1 Å from the highest Hf atom", "series": "Other records change one of the energy, the projectile, the angle, the aim and the surface.", "method": "Born–Oppenheimer dynamics on r²SCAN forces from plane-wave PAW DFT in VASP, at a cutoff of 400 eV, with the PAW files O_GW_new, Hf_sv_GW and H_GW, the Γ point, Gaussian smearing of 0.08 eV and no dipole correction. Our script moved the atoms by velocity Verlet, with a varying time step. The slab was relaxed in r²SCAN, to forces of 0.03 eV/Å, and starts at rest, with no thermal or zero-point motion. The H arrives as a neutral atom with 25 eV far from the surface, and stands for an ion that has been neutralised on its way in. It starts spin-polarised, and the total spin is free to change. The atoms at the slab's back are on weak springs, with friction and a mass of at least 16 daltons, so that they take up the shock as a deep solid would. Atoms over 4.6 Å to the side of the first contact have a weaker friction, which takes up what would have spread sideways, unless the projectile has touched them or they're off their sites. Spin-polarised states are tried as atoms come loose. They're also tried every 70 steps while a bond is broken. If a trial's state is lower, and the atom or group that gains the moment is loose, that gets the difference back as motion, having been pulled back by too high a state. Otherwise the difference is lost. Whatever comes clear of the slab is taken out of the cell, and its energy is corrected for the rest of its way by calculating it and the slab apart. The run ends 60 fs after the last atom had 1 eV or was on its way out, or at a limit of time or steps. It goes on for up to 510 fs after the hardest collision while a halogen, or a projectile heavier than He, is driven in and most of the energy is potential, since it may then rebound. If a bond has changed, an atom other than H is over 2 Å from its place, or the slab has gained or lost an atom, it's then relaxed with its back held, which is a sudden quench.", "surface": "The slab was cut from the bulk crystal, with 3 trilayers, of which the lowest is held. Its back is bare and relaxed. For this impact it was thickened by 3.2 Å of its crystal. The cell is Hf₄₈O₉₆, over 131 Å², and 12.0 Å thick. Here only 27 atoms count as its back, and the rest are free.", "known_errors": "This is one trajectory, and no yield or mean. The first collision changes smoothly with the aim and the energy, but what leaves and what damage stays can change wholly with a shift of a few tenths of an Å, as a real surface's vibrations would bring. The surface is undamaged, where one under a plasma is soon disordered. The electrons stay in their ground state, so an ion's neutralisation energy and any heating of the electrons are left out. Along the part of its path that lies no more than 1 Å outside the slab, Lindhard and Scharff's formula puts the projectile's loss to them at 0.7 eV (3% of its energy), which is only a rough guide for so slow an atom, and ignores the slab's gap, which should lessen it. The usual cells' sizes and frictions were tested with the learned potential NEP89 and a ZBL repulsion, on 780 impacts of Ar at 25 to 75 eV on 13 surfaces, against cells of about 800 to 1,500 atoms, which for the amorphous ones were wider but no deeper. The projectile's fate was the same in 97%, and the energy that it kept differed by a mean 0.4% of the impact's. Where either cell lost an atom off its top, both lost as many in about 70%. The counts of broken bonds differed by 28% of their mean. This sort of impact hasn't been checked against measurements.", "depths": "Depths count down from the host's top, which is the highest atom of its own elements in the slab at rest, outside any loose molecule, and are negative above that. Bonds are judged by distance.", "first_atoms_near_the_line_of_flight_in_r²SCAN": [{"atom": "O", "depth_Å": 0.0, "off_the_line_by_Å": 1.69, "bonded_to": "2 Hf", "its_shortest_bond_Å": 1.97, "Bader_charge_e": -1.19}, {"atom": "Hf", "depth_Å": 0.9, "off_the_line_by_Å": 0.1, "bonded_to": "6 O", "its_shortest_bond_Å": 1.97, "Bader_charge_e": 2.62}, {"atom": "O", "depth_Å": 2.5, "off_the_line_by_Å": 1.15, "bonded_to": "3 Hf", "its_shortest_bond_Å": 2.0, "Bader_charge_e": -1.28}, {"atom": "O", "depth_Å": 2.18, "off_the_line_by_Å": 1.94, "bonded_to": "4 Hf", "its_shortest_bond_Å": 2.11, "Bader_charge_e": -1.36}], "outcome_in_r²SCAN": "The H is reflected, and keeps 24.43 eV (97.7% of its energy). Nothing else leaves within 71 fs. No bond is left broken or new.", "the_trajectory_in_r²SCAN": {"fs": 71, "steps": 99, "the_projectile's_greatest_depth_Å": 0.07, "its_closest_approaches_Å": {"Hf": 0.84, "O": 1.58}, "what_came_clear": [{"what": "H", "through": "the top", "clear_after_fs": 10, "kinetic_energy_far_away_eV": 24.43, "degrees_from_the_normal": 19, "turned_by_degrees": 161, "cost_of_the_rest_of_its_way_when_taken_out_eV": 0.02}], "greatest_kinetic_energy_of_one_of_the_slab's_atoms_eV": {"O": {"in_the_trajectory": 0.07, "from_a_head-on_collision_of_two_free_atoms": 5.58}, "Hf": {"in_the_trajectory": 0.55, "from_a_head-on_collision_of_two_free_atoms": 0.56}}, "where_the_energy_is_at_the_end_eV": {"the_motion_of_all_that_left": 24.43, "the_motion_of_all_that_stayed": 0.14, "potential_energy": 0.42, "taken_up_by_friction": 0.0, "lost_in_changes_of_electronic_state": 0.0, "lost_by_the_total's_error": 0.0}, "some_steps": {"columns": ["fs", "the projectile's depth, Å", "its kinetic energy, eV", "its nearest atom, Å", "the slab's kinetic energy, eV", "the potential energy, eV"], "rows": [[0.1, -2.81, 25.03, "O 3.28", 0.0, -0.03], [1.0, -2.18, 25.08, "O 2.76", 0.0, -0.08], [1.9, -1.55, 25.17, "O 2.29", 0.0, -0.19], [2.9, -0.92, 24.87, "Hf 1.82", 0.0, 0.1], [3.8, -0.3, 18.93, "Hf 1.20", 0.0, 6.0], [4.7, 0.07, 0.68, "Hf 0.84", 0.11, 24.4], [5.7, -0.2, 16.93, "Hf 1.14", 0.47, 7.56], [6.6, -0.81, 24.29, "O 1.66", 0.56, 0.15], [7.6, -1.4, 24.59, "O 1.94", 0.56, -0.15], [8.5, -2.0, 24.51, "O 2.36", 0.56, -0.06], [9.4, -2.6, 24.47, "O 2.86", 0.55, -0.02], [49.6, null, null, null, 0.2, 0.36]]}}, "the_hardest_collision": {"about": "The step with the greatest force on the projectile, before anything had left. Its potential energy counts from the slab at rest and the projectile far away, and is a single point in each method on r²SCAN's structures.", "fs": 4.7, "depth_Å": 0.07, "nearest_atom": "Hf", "distance_Å": 0.84, "r²SCAN_force_eV_per_Å": 97.7, "the_projectile's_kinetic_energy_eV": 0.68, "potential_energy_eV": {"r²SCAN": 24.39, "r²SCAN+rVV10": 24.37, "PBEsol": 24.17, "RPBE": 24.68}, "the_methods'_spread": "0.51 eV, which is 2% of the impact's energy"}, "tests": [{"test": "The whole impact again in PBEsol, on the slab relaxed in that at the same lattice", "outcome": "The H is reflected, and keeps 24.47 eV (97.9% of its energy). Nothing else leaves within 71 fs. No bond is left broken or new.", "the_projectile's_greatest_depth_Å": 0.07, "the_fastest_recoil_eV": 0.55}, {"test": "The whole impact again in RPBE, on the slab relaxed in that at the same lattice", "outcome": "The H is reflected, and keeps 24.46 eV (97.8% of its energy). Nothing else leaves within 70 fs. No bond is left broken or new.", "the_projectile's_greatest_depth_Å": 0.09, "the_fastest_recoil_eV": 0.54}], "starting_structure": {"about": "36 atoms at and beneath the first contact, relaxed in r²SCAN. All places are in Cartesian Å, with x and y from the aim, and z from the host's top. The line of flight crosses x = y = 0 at z = -0.90.", "cell": [[11.87, 0.0, 0.0], [-4.945, 11.033, 0.0], [0.0, 0.0, 26.0]], "r²SCAN_gap_on_these_k-points_eV": 4.42, "atoms": ["O 1.43 -0.90 0.00", "O -4.18 2.77 0.00", "O -1.24 1.86 -0.44", "O 4.37 -1.82 -0.44", "O -1.31 -1.90 -0.56", "O 4.96 1.78 -0.56", "Hf -0.09 -0.03 -0.90", "O 1.19 1.65 -0.96", "O 1.32 -3.39 -1.17", "O -4.29 0.29 -1.17", "O 1.98 3.97 -1.17", "Hf -0.04 3.39 -1.18", "Hf -0.70 -3.96 -1.18", "Hf 2.52 -1.72 -1.43", "Hf -3.09 1.96 -1.43", "Hf -3.16 -1.50 -1.48", "Hf 3.10 2.18 -1.48", "O 3.52 0.17 -1.97", "O -2.08 3.85 -1.97", "O -2.74 -3.51 -1.97", "O -1.94 0.07 -2.18", "O 0.83 -0.79 -2.50", "O 0.01 3.03 -3.14", "O -0.65 -4.32 -3.14", "O 2.71 2.11 -3.54", "O -3.55 -1.57 -3.54", "O 2.85 -1.68 -3.76", "O -2.75 2.00 -3.76", "Hf 3.87 0.24 -4.08", "Hf -2.40 -3.43 -4.08", "O -1.13 -1.82 -4.22", "Hf -2.24 0.02 -4.30", "Hf 0.82 -1.23 -4.49", "O -0.31 0.59 -4.62", "Hf 0.96 2.17 -4.77", "O 2.11 0.34 -5.28"]}, "run_times": ["r²SCAN relaxation in VASP (144 atoms): 2,528 s on 32 vCPUs (Intel Xeon).", "single points of a free atom or molecule in VASP, in several spin states (r²SCAN) (1 atoms): 30 s on 16 vCPUs (AMD EPYC).", "a leg of a r²SCAN trajectory in VASP, 3 runs (145 atoms): 969 to 7,356 s each on 32 vCPUs (AMD EPYC, Intel Xeon).", "single points in VASP (r²SCAN, r²SCAN+rVV10, PBEsol, RPBE), 2 runs (144 to 145 atoms): 798 to 974 s each on 32 vCPUs (Intel Xeon).", "single points of a free atom or molecule in VASP, in several spin states (r²SCAN, r²SCAN+rVV10, PBEsol, RPBE) (1 atoms): 65 s on 16 vCPUs (AMD EPYC).", "r²SCAN single point in VASP, with Bader's charges by critic2 (144 atoms): 340 s on 32 vCPUs (Intel Xeon).", "PBEsol relaxation in VASP (144 atoms): 1,240 s on 32 vCPUs (AMD EPYC).", "single points of a free atom or molecule in VASP, in several spin states (PBEsol) (1 atoms): 28 s on 16 vCPUs (AMD EPYC).", "a leg of a PBEsol trajectory in VASP, 2 runs (145 atoms): 3,139 to 7,227 s each on 32 vCPUs (AMD EPYC).", "RPBE relaxation in VASP (144 atoms): 2,009 s on 32 vCPUs (AMD EPYC).", "single points of a free atom or molecule in VASP, in several spin states (RPBE) (1 atoms): 24 s on 16 vCPUs (AMD EPYC).", "a leg of a RPBE trajectory in VASP, 2 runs (145 atoms): 7,009 to 7,694 s each on 32 vCPUs (AMD EPYC)."]}